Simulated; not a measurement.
{"formula": "CsSrAsBr6", "space_group": "P312", "property": "band gap", "method": {"name": "HSE06, without phonons or spin–orbit coupling, but for the values that name the coupling", "program": "dft", "known_error": "In our tests on 150 semiconductors to which it gave 1 to 4 eV, HSE06 missed the measured gap by 0.3 eV on average, and was up to about 1 eV too narrow in ionic ones."}, "notes": ["HSE06's band edges were sought on its k-mesh, at points where the ground state's bands lie at or near their edges, and where its own levels pointed to a narrower gap. So a place that symmetry doesn't fix is usually taken from those bands, and is only rough.", "The change that spin–orbit coupling makes to the gap is from HSE06 made self-consistent with it.", "In our tests on 16 gaps under 4 eV, HSE06 with the coupling was 0.2 eV narrower than measured on average, and it can be 1 eV narrower in an ionic crystal.", "Coordinates of k are in the reciprocal axes of the conventional cell."], "values": {"band_gap_eV": 3.97, "gap_type": "indirect", "valence_top_at": "A", "conduction_bottom_at": "near k = (0.33, 0.33, 0.31)", "least_direct_gap_eV": 4.04, "least_direct_gap_at": "near k = (0.33, 0.33, 0.31)", "band_gap_with_spin_orbit_eV": 3.84, "valence_top_with_spin_orbit_at": "near k = (0.12, 0.08, 0.5)", "least_direct_gap_with_spin_orbit_eV": 3.9}, "structure": {"cell": {"a": 7.427, "c": 7.683}, "sites": [["Cs", "1a", 0, 0, 0], ["Sr", "1d", "1/3", "2/3", 0.5], ["As", "1f", "2/3", "1/3", 0.5], ["Br", "6l", 0.3864, 0.0373, 0.706]], "relaxed_in": "r²SCAN+rVV10", "starting_structure": "a guess, made by putting other elements into a known structure and scaling its cell"}, "ground_state": {"method": "r²SCAN+rVV10", "program": "dft", "energy_above_hull_meV_per_atom": 103, "band_gap_eV": 3.42, "magnetic_order": "none"}, "run_times": {"this_property": ["HSE06 single point with band energies, 2 runs (9 atoms): 13 s (12 k-points, bands at 4 k-points) and 33 s (3×3×3 k-mesh, bands at 5 k-points) on 16 vCPUs (Intel Xeon).", "r²SCAN+SOC single point with band energies (9 atoms, 3×3×3 k-mesh, with a search for the band edges over many further k-points): 16 s on 16 vCPUs (Intel Xeon).", "HSE06+SOC single point with band energies (9 atoms, 12 k-points, bands at 4 k-points): 2.5 min on 16 vCPUs (Intel Xeon).", "r²SCAN single point, 2 runs (9 atoms): 7 s (3×3×3 k-mesh) and 10 s (5×5×5 k-mesh) on 4 vCPUs (Intel Xeon).", "r²SCAN single point with band energies, 2 runs (9 atoms, 3×3×3 k-mesh): 12 s (bands at 22 k-points) and 19 s (bands at 40 k-points) on 4 vCPUs (Intel Xeon).", "Together these used 60 vCPU-minutes."]}}